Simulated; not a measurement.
{"formula": "Gd4Zn3Si5", "space_group": "Pmm2", "property": "Bader charges", "method": {"name": "r²SCAN, with Bader's analysis of the density", "program": "our DFT code", "known_error": "In our tests on over 100 crystals, our DFT code's and VASP's mean charges of an element differed by 0.01 e in the median, and by about 0.3 e at most, in perchlorates, where our DFT code's match a calculation with all the electrons."}, "notes": ["Sites are numbered by element in the order of the structure's list, and are given only where an element's atoms differ by 0.05 e or more.", "A Bader charge is not an oxidation state: in a salt it's usually smaller, and in an alloy it also counts how the atoms share the space.", "Our own script averages the atoms' charges, and gives any maximum of the density on a bond between two like atoms of a non-metal or metalloid to those atoms.", "Electrons between the atoms, as in an electride, count as an atom's unless the density has a maximum there.", "The remaining notes are on the crystal's structure and ground state.", "r²SCAN can choose the wrong magnetic order in a metal."], "structure": {"cell": {"a": 4.087, "b": 8.186, "c": 7.047}, "sites": [["Gd", "2g", 0, 0.2531, 0], ["Gd", "2h", 0.5, 0.2502, 0.4876], ["Zn", "1a", 0, 0, 0.3274], ["Zn", "1b", 0, 0.5, 0.6628], ["Zn", "1c", 0.5, 0, 0.8267], ["Si", "1a", 0, 0, 0.6614], ["Si", "1b", 0, 0.5, 0.3295], ["Si", "1c", 0.5, 0, 0.1595], ["Si", "1d", 0.5, 0.5, 0.1598], ["Si", "1d", 0.5, 0.5, 0.8258]], "relaxed_in": "r²SCAN", "starting_structure": "a guess, made by putting other elements into another crystal's structure, and relaxing or resizing it with learned potentials"}, "values": {"mean_charges_e": {"Gd": 1.5, "Zn": -0.48, "Si": -0.91}, "charges_of_unlike_sites_e": {"Zn1": -0.52, "Zn2": -0.46, "Zn3": -0.46, "Si1": -0.99, "Si2": -0.83, "Si3": -1.0, "Si4": -0.87, "Si5": -0.86}, "mean_basin_volumes_Å3": {"Gd": 18.2, "Zn": 17.8, "Si": 21.9}}, "ground_state": {"method": "r²SCAN", "program": "our DFT code", "energy_above_hull_meV_per_atom": 0, "magnetic_order": "antiferromagnetic"}, "run_times": {"this_property": ["Our DFT code, r²SCAN single point with Bader charges (24 atoms, 192 k-points, spin-polarised): 4.8 min on 16 vCPUs (Intel Xeon)."]}}